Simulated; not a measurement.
{"formula": "Sr7Ir4O19", "space_group": "P-1", "property": "magnetic ordering temperature, exchange couplings and magnons", "method": {"name": "r²SCAN linear response, with a classical Monte Carlo", "program": "The DFT code and UppASD 6.0.2"}, "notes": ["The spins are turned slightly, with all the electrons free to relax, and the energy is mapped on E = −Σ J e·e over pairs of unit vectors, so a positive J favours parallel spins.", "The Curie–Weiss temperature is much rougher than an ordering temperature, and can have the wrong sign where couplings compete.", "A coupling's neighbours are the number of such pairs that an atom of its first site has, on average.", "With the same couplings, quantum spins S would have mean-field and Curie–Weiss temperatures (S + 1)/S times as large as these classical ones.", "An element's sites are numbered as they come in the structure.", "The values leave out spin–orbit coupling.", "The remaining notes are on the crystal's structure and ground state.", "With spin–orbit coupling a gap in r²SCAN is usually too narrow, so it needn't be nearer the real one than the gap without.", "The magnetic orders were compared without spin–orbit coupling, which is strong on Ir, and can change which is lowest.", "r²SCAN can choose the wrong magnetic order, or give one to a crystal that really has none."], "caution": "Some of these results are doubtful; see the notes after them.", "structure": {"cell": {"a": 5.528, "b": 7.363, "c": 10.489, "alpha": 97.71, "beta": 90.8, "gamma": 111.53}, "sites": [["Sr", "1a", 0, 0, 0], ["Sr", "2i", 0.087, 0.1628, 0.6634], ["Sr", "2i", 0.2887, 0.5845, 0.9095], ["Sr", "2i", 0.3593, 0.7116, 0.5433], ["Ir", "2i", 0.1695, 0.3376, 0.2801], ["Ir", "2i", 0.4698, 0.9328, 0.179], ["O", "1d", 0.5, 0, 0], ["O", "2i", 0.0072, 0.4964, 0.663], ["O", "2i", 0.1179, 0.2138, 0.4369], ["O", "2i", 0.1248, 0.7696, 0.1323], ["O", "2i", 0.1607, 0.8851, 0.7872], ["O", "2i", 0.1849, 0.397, 0.1108], ["O", "2i", 0.3755, 0.1695, 0.2162], ["O", "2i", 0.3975, 0.2619, 0.8739], ["O", "2i", 0.4524, 0.9084, 0.3546], ["O", "2i", 0.4909, 0.5245, 0.3465]], "relaxed_in": "r²SCAN", "starting_structure": "a guess, made by putting other elements into another crystal's structure, and relaxing or resizing it with learned potentials"}, "values": {"neel_temperature_K": null, "mean_field_temperature_K": 254, "curie_weiss_temperature_K": -281, "model_keeps_the_order": true, "magnon_bandwidth_meV": 57, "fastest_magnon_speed_km_per_s": 20, "mean_spins_with_what_they_induce_μB": {"Ir1": 2.7, "Ir2": 2.63}, "chief_couplings": [{"pair": "Ir1–Ir2", "distance_Å": 3.95, "neighbours": 1, "spins": "opposed", "J_meV": -7.2}, {"pair": "Ir1–Ir2", "distance_Å": 3.95, "neighbours": 1, "spins": "parallel", "J_meV": 0.9}, {"pair": "Ir1–Ir2", "distance_Å": 4.36, "neighbours": 1, "spins": "opposed", "J_meV": -36.2}, {"pair": "Ir1–Ir2", "distance_Å": 5.61, "neighbours": 1, "spins": "parallel", "J_meV": -5.8}, {"pair": "Ir1–Ir2", "distance_Å": 5.63, "neighbours": 1, "spins": "opposed", "J_meV": -4.9}, {"pair": "Ir2–Ir2", "distance_Å": 4.0, "neighbours": 1, "spins": "opposed", "J_meV": -15.8}, {"pair": "Ir1–Ir1", "distance_Å": 5.53, "neighbours": 2, "spins": "opposed", "J_meV": -6.5}, {"pair": "Ir1–Ir1", "distance_Å": 5.53, "neighbours": 1, "spins": "opposed", "J_meV": -4.3}]}, "ground_state": {"method": "r²SCAN", "program": "dft", "energy_above_hull_meV_per_atom": 0, "magnetic_order": "antiferromagnetic"}, "notes_on_the_results": {"notes": ["In this calculation it is an insulator. The moments on O3 (0.20 μB), O6 (0.31 μB), O9 (0.28 μB), O7 (0.15 μB), O4 (0.31 μB), O8 (0.33 μB), O2 (0.27 μB) and O10 (0.28 μB) count as induced, and not as spins. Induced moments are by Hirshfeld's partitioning.", "All of one atom's couplings add up to: Ir1 +61.6, Ir2 +69.3 meV. In such a sum each counts as positive where it favours this order. The model fades them out between 7 and 14 Å, and each sum is of the faded ones, though the chief couplings are given whole. In the model, parallel spins lie 69 meV per spin above this order, with the structure held.", "This order isn't quite stable in the model, but cooling it in UppASD finds nothing that is lower by a thousandth of its energy.", "In a classical Monte Carlo (UppASD) it orders at 122 K, against 254 K in mean field. In one direction the order has next to no stiffness, so the Monte Carlo's figure depends much on the shape of the sample that was simulated, and isn't given as a value.", "The magnons are from linear spin-wave theory without anisotropy. The long waves' speed in the slowest direction couldn't be settled.", "The response is on a k-mesh of 45 points, with a smearing of 0.05 eV.", "The remaining notes are on the crystal's structure and ground state.", "The crystal's relaxation began in space group C2/m with 30 atoms in the primitive cell, and didn't keep that symmetry.", "The ground state's band edges weren't searched for again with spin–orbit coupling, so its gap with that may be too wide.", "Without a U, the gap in r²SCAN of a compound with moments on an open d shell can be several times too narrow."]}, "run_times": {"this_property": ["r²SCAN single point (60 atoms, 24 k-points, spin-polarised, light settings): 28 s on 16 vCPUs (AMD EPYC).", "r²SCAN single point with exchange couplings (60 atoms, 45 k-points, spin-polarised): 20 min on 16 vCPUs (Intel Xeon).", "UppASD, classical Heisenberg Monte Carlo temperature scan with the model's ground state and spin waves (8 spins and 458 couplings per cell, supercells of some thousands of spins): 1.8 min on 2 vCPUs (AMD EPYC).", "Together these used 5.4 vCPU-hours."]}}